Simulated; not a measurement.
{"material": "F-43m GaP(110) on F-43m BP(110)", "family": "junctions of semiconductors and insulators", "design": {"substrate": "BP", "film": "GaP", "fit": 1}, "method": "One abrupt interface between two stoichiometric slabs in vacuum, at 0 K, with the film strained to the substrate. Indices are on the axes of each space group's standard setting. Each crystal was relaxed beforehand in r²SCAN+rVV10 in VASP. The learned potential PET-MAD ranked its faces and endings, and with D3 chose the arrangement, and but for magnetic metals and some other magnets set the film's thinning and inner displacements and each slab's far face, which DFT holds as they are. r²SCAN+rVV10 in our DFT code (PAW, 480 eV, dipole correction) relaxed up to 6 Å on each side of the interface, and the same atoms of each slab alone, for up to three pairs of endings. The values are those of the pair with the highest work of separation less the cost of its two cuts, which is the potential's less what the bare slabs gain in DFT. Band edges are those of the unstrained bulk crystals in HSE06, plus any spin–orbit shift from r²SCAN in VASP, lined up by the atoms' potentials in each slab's middle, and followed to the interface along any field there.", "check_against_measurements": {"summary": "The valence offsets were compared with published measurements on 103 pairs, whatever face was measured, and the conduction offsets on 40, many of them derived from measured gaps. They were 0.91 and 0.93 eV off (root mean square). Half of the valence offsets were within 0.38 eV, but 19 missed by over 1 eV, and the worst by 3.9 eV. Sorted afterwards, those with a face that is said to be made neutral by a partly filled plane, or with a warning of a field, did no better than predicting no change, and those with a gap of over 6 eV were about 1.2 eV off. The work and the dipole are unchecked. About a fifth of the library was added after this comparison: most of its magnets, ordered alloys and semimetals, every crystal of over 24 atoms, and those with Pr, Nd or a noble gas.", "properties": {"valence offset": {"bar": "missed, with a mean error in a change of 0.92 eV, against a bar of 0.35 and 1.76 for predicting no change", "least_change_taken_as_resolved": "0.95 eV"}, "conduction offset": {"bar": "missed, with a mean error in a change of 0.70 eV, against a bar of 0.35 and 1.42 for predicting no change", "least_change_taken_as_resolved": "0.95 eV"}}}, "known_limit": "Our DFT code often warns that a k-mesh, which is shifted off Γ, lacks the crystal's symmetry. For 107 bulk crystals with that warning, the HSE06 gaps were within 0.1 eV of VASP's. Its effect on the slabs is untested.", "warnings": ["Nothing tests how far the two crystals would react in time, or whether this interface could be grown. Other faces, endings or oxygen contents can give very different values."], "substrate": {"formula": "BP", "space_group": "F-43m", "lattice_lengths_A": [4.527, 4.527, 4.527], "face": "(110)", "cells_in_the_ending": 1, "outer_planes_before_relaxing": "BP, BP at 1.6 Å", "on_the_relaxed_bare_face": "each element's outermost atom lies at a depth of 0.0 Å for P and 0.5 Å for B", "hse06_gap_eV": 1.95, "r2scan_rvv10_gap_without_spin_orbit_coupling_eV": 1.38, "spin_orbit_coupling_included": false, "bare_ionisation_energy_eV": 6.09, "bare_electron_affinity_eV": 4.14}, "film": {"formula": "GaP", "space_group": "F-43m", "lattice_lengths_A": [5.434, 5.434, 5.434], "face": "(110)", "cells_in_the_ending": 1, "outer_planes_before_relaxing": "GaP, GaP at 1.9 Å", "on_the_relaxed_bare_face": "each element's outermost atom lies at a depth of 0.0 Å for P and 0.6 Å for Ga", "note": "The lattice lengths are the unstrained crystal's, and the bare levels the strained film's.", "hse06_gap_eV": 2.21, "r2scan_rvv10_gap_without_spin_orbit_coupling_eV": 1.79, "spin_orbit_coupling_included": true, "bare_ionisation_energy_eV": 5.79, "bare_electron_affinity_eV": 3.58}, "fit": "2 cells of GaP(110) on 3 of BP(110), with [001] along [1-1-2], in 43.5 Å² and 124 atoms; the film is strained by +2.0% and +2.0% in the plane and −0.8% along its normal", "values": {"valence_offset_eV": -0.42, "conduction_offset_eV": -0.15, "work_of_separation_J_per_m2": 1.83, "shortest_distance_across_A": 1.94, "interface_dipole_eV": -0.71, "alignment": "staggered (type II), with the lower conduction edge in GaP and the higher valence edge in BP"}, "standard_errors": {}, "definitions": {"valence_offset_eV": "The film's valence edge less the substrate's.", "conduction_offset_eV": "The film's conduction edge less the substrate's.", "work_of_separation_J_per_m2": "The energy to part the interface into two relaxed slabs, with the film still strained.", "shortest_distance_across_A": "The shortest distance between an atom of the substrate and one of the film.", "interface_dipole_eV": "How far joining raises the film's levels against the substrate's, from where a common vacuum level puts them."}, "search": ["the learned potential PET-MAD, with D3's dispersion, relaxed 32 placings, and has a work of separation of 1.83 J/m² for this one", "BP ends, before relaxing and in one cell of its face, in BP, BP at 1.6 Å", "GaP ends, before relaxing and in one cell of its face, in GaP, GaP at 1.9 Å"], "other_endings": [], "bonding": "shortest distance across 1.94 Å (P–B, the film's atom first); contacts within 1.17 times their covalent radii and 0.7 Å of both atoms' shortest: P–B 4.6 per nm² at 1.94–2.11 Å, Ga–B 2.3 per nm² at 2.16 Å, Ga–P 4.6 per nm² at 2.26–2.55 Å, P–P 2.3 per nm² at 2.36 Å", "structure": {"cell_A": [[3.201, 4.527, 0.0], [-6.402, 4.527, 0.0], [0.0, 0.0, 53.76]], "symbols": "B P B P B P B P B P B P B P B P B P B P B P B P B P B P B P B P B P B P B P B P B P B P B P B P B P B P B P B P B P B P B P B P B P B P B P B P B P B P B P B P B P B P Ga P Ga P Ga P Ga P Ga P Ga P Ga P Ga P Ga P Ga P Ga P Ga P Ga P Ga P Ga P Ga P Ga P Ga P Ga P Ga P", "substrate_atoms": 84, "positions_from_the_learned_potential_A": [[-1.6, 6.56, 7.39], [-3.2, 5.61, 6.92], [-3.2, 4.53, 8.64], [-4.8, 3.43, 8.66], [-1.6, 6.79, 10.27], [-3.2, 5.66, 10.26], [-3.2, 4.53, 11.87], [-1.6, 7.92, 11.87], [-1.6, 6.79, 13.47], [-3.2, 5.66, 13.47], [-3.2, 4.53, 15.07], [-4.8, 3.4, 15.07], [-1.6, 6.79, 16.67], [-3.2, 5.66, 16.67], [-3.2, 4.53, 18.27], [-4.8, 3.4, 18.27], [-1.6, 6.79, 19.87], [-3.2, 5.66, 19.87], [-3.2, 4.53, 21.47], [-4.8, 3.4, 21.47], [-1.6, 6.8, 23.07], [-3.2, 5.67, 23.06], [-3.18, 4.53, 24.65], [-4.78, 3.4, 24.67], [-1.58, 6.83, 26.29], [-3.15, 5.69, 26.22], [-3.23, 4.68, 27.87], [-4.81, 3.6, 27.81], [-4.8, 6.56, 7.39], [0.0, 1.09, 6.92], [0.0, 0.0, 8.64], [1.6, 3.43, 8.66], [-4.8, 6.79, 10.27], [0.0, 1.13, 10.26], [0.0, 0.0, 11.87], [1.6, 3.4, 11.87], [1.6, 2.26, 13.47], [-0.0, 1.13, 13.47], [0.0, 0.0, 15.07], [1.6, 3.4, 15.07], [1.6, 2.26, 16.67], [-0.0, 1.13, 16.67], [0.0, 0.0, 18.27], [1.6, 3.4, 18.27], [1.6, 2.26, 19.87], [-0.0, 1.13, 19.87], [0.0, 0.0, 21.47], [1.6, 3.4, 21.47], [1.6, 2.26, 23.06], [-0.0, 1.13, 23.06], [3.2, 4.53, 24.66], [1.59, 3.4, 24.66], [-4.79, 6.74, 26.21], [-0.04, 1.15, 26.24], [-0.08, 0.07, 27.83], [1.72, 3.27, 27.83], [-1.6, 2.03, 7.39], [0.0, 5.61, 6.92], [0.0, 4.53, 8.64], [-1.6, 3.43, 8.66], [-1.6, 2.26, 10.27], [0.0, 5.66, 10.26], [-0.0, 4.53, 11.87], [-1.6, 3.4, 11.87], [-1.6, 2.26, 13.47], [-0.0, 5.66, 13.47], [-0.0, 4.53, 15.07], [-1.6, 3.4, 15.07], [-1.6, 2.26, 16.67], [-0.0, 5.66, 16.67], [-0.0, 4.53, 18.27], [-1.6, 3.4, 18.27], [-1.6, 2.26, 19.87], [-0.0, 5.66, 19.87], [-0.0, 4.53, 21.47], [-1.6, 3.4, 21.47], [-1.6, 2.26, 23.07], [-0.0, 5.65, 23.08], [-0.02, 4.51, 24.7], [-1.62, 3.38, 24.67], [-1.65, 2.27, 26.27], [0.0, 5.6, 26.35], [-0.03, 4.32, 27.96], [-1.66, 3.32, 27.93], [-1.38, 3.51, 46.26], [-0.43, 1.45, 46.84], [2.04, 4.94, 44.83], [-0.34, 4.97, 44.76], [-1.16, 3.81, 42.84], [-0.36, 1.55, 42.87], [2.04, 4.95, 40.96], [-0.35, 4.96, 40.96], [-1.16, 3.82, 39.05], [-0.35, 1.57, 39.05], [2.04, 4.95, 37.15], [-0.35, 4.96, 37.15], [-1.16, 3.82, 35.24], [-0.35, 1.57, 35.24], [2.02, 4.93, 33.35], [-0.36, 4.99, 33.39], [-1.08, 3.87, 31.47], [-0.31, 1.66, 31.54], [-0.99, 1.3, 29.34], [-0.05, 5.14, 29.72], [-4.58, 5.77, 46.26], [-3.63, 3.72, 46.84], [-1.16, 7.21, 44.83], [-3.55, 7.23, 44.76], [-4.37, 6.07, 42.84], [-3.56, 3.81, 42.87], [-1.16, 7.21, 40.96], [-3.55, 7.23, 40.96], [-4.36, 6.08, 39.05], [-3.55, 3.83, 39.05], [-1.16, 7.21, 37.15], [-3.55, 7.23, 37.15], [-4.36, 6.08, 35.24], [-3.55, 3.83, 35.24], [-1.15, 7.21, 33.38], [-3.53, 7.22, 33.28], [-4.42, 5.92, 31.48], [-3.55, 3.74, 31.46], [-1.43, 6.99, 29.75], [-3.68, 6.21, 29.24]], "relaxed_positions_A": [[-1.6, 6.56, 7.39], [-3.2, 5.61, 6.92], [-3.2, 4.53, 8.64], [-4.8, 3.43, 8.66], [-1.6, 6.79, 10.27], [-3.2, 5.66, 10.26], [-3.2, 4.53, 11.87], [-1.6, 7.92, 11.87], [-1.6, 6.79, 13.47], [-3.2, 5.66, 13.47], [-3.2, 4.53, 15.07], [-4.8, 3.4, 15.07], [-1.6, 6.79, 16.67], [-3.2, 5.66, 16.67], [-3.2, 4.53, 18.27], [-4.8, 3.4, 18.27], [-1.6, 6.79, 19.87], [-3.2, 5.66, 19.87], [-3.2, 4.53, 21.47], [-4.8, 3.4, 21.47], [-1.59, 6.8, 23.07], [-3.2, 5.67, 23.06], [-3.18, 4.53, 24.66], [-4.78, 3.4, 24.67], [-1.57, 6.83, 26.3], [-3.15, 5.69, 26.24], [-3.22, 4.68, 27.89], [-4.8, 3.6, 27.82], [-4.8, 6.56, 7.39], [0.0, 1.09, 6.92], [0.0, 0.0, 8.64], [1.6, 3.43, 8.66], [-4.8, 6.79, 10.27], [0.0, 1.13, 10.26], [0.0, 0.0, 11.87], [1.6, 3.4, 11.87], [1.6, 2.26, 13.47], [0.0, 1.13, 13.47], [0.0, 0.0, 15.07], [1.6, 3.4, 15.07], [1.6, 2.26, 16.67], [0.0, 1.13, 16.67], [0.0, 0.0, 18.27], [1.6, 3.4, 18.27], [1.6, 2.26, 19.87], [0.0, 1.13, 19.87], [0.0, 0.0, 21.47], [1.6, 3.4, 21.47], [1.6, 2.26, 23.06], [-0.0, 1.13, 23.06], [3.2, 4.53, 24.66], [1.6, 3.39, 24.66], [-4.79, 6.75, 26.22], [-0.04, 1.15, 26.25], [-0.07, 0.07, 27.85], [1.72, 3.27, 27.83], [-1.6, 2.03, 7.39], [0.0, 5.61, 6.92], [0.0, 4.53, 8.64], [-1.6, 3.43, 8.66], [-1.6, 2.26, 10.27], [0.0, 5.66, 10.26], [0.0, 4.53, 11.87], [-1.6, 3.4, 11.87], [-1.6, 2.26, 13.47], [0.0, 5.66, 13.47], [0.0, 4.53, 15.07], [-1.6, 3.4, 15.07], [-1.6, 2.26, 16.67], [0.0, 5.66, 16.67], [0.0, 4.53, 18.27], [-1.6, 3.4, 18.27], [-1.6, 2.26, 19.87], [0.0, 5.66, 19.87], [0.0, 4.53, 21.47], [-1.6, 3.4, 21.47], [-1.6, 2.26, 23.07], [-0.0, 5.65, 23.08], [-0.01, 4.51, 24.7], [-1.61, 3.38, 24.67], [-1.65, 2.27, 26.27], [0.01, 5.61, 26.34], [-0.02, 4.33, 27.96], [-1.65, 3.32, 27.94], [-1.39, 3.51, 46.28], [-0.44, 1.46, 46.87], [2.03, 4.95, 44.86], [-0.36, 4.97, 44.79], [-1.18, 3.81, 42.87], [-0.37, 1.55, 42.9], [2.03, 4.95, 40.99], [-0.36, 4.96, 40.99], [-1.17, 3.82, 39.08], [-0.36, 1.57, 39.08], [2.03, 4.95, 37.18], [-0.36, 4.96, 37.18], [-1.17, 3.82, 35.27], [-0.36, 1.57, 35.27], [2.0, 4.93, 33.36], [-0.38, 4.98, 33.4], [-1.1, 3.87, 31.46], [-0.32, 1.66, 31.56], [-0.98, 1.31, 29.36], [-0.04, 5.14, 29.72], [-4.59, 5.77, 46.28], [-3.65, 3.72, 46.87], [-1.17, 7.21, 44.86], [-3.56, 7.23, 44.79], [-4.38, 6.07, 42.87], [-3.57, 3.81, 42.9], [-1.17, 7.21, 40.99], [-3.56, 7.23, 40.99], [-4.37, 6.08, 39.08], [-3.56, 3.83, 39.08], [-1.17, 7.21, 37.18], [-3.56, 7.23, 37.18], [-4.37, 6.08, 35.27], [-3.56, 3.83, 35.27], [-1.16, 7.2, 33.41], [-3.54, 7.22, 33.31], [-4.43, 5.93, 31.51], [-3.58, 3.74, 31.48], [-1.45, 6.98, 29.77], [-3.7, 6.21, 29.27]], "largest_force_eV_per_A": 0.03}, "run_times": ["structure search with the learned potential PET-MAD and D3 (124 atoms): 214 s on 16 vCPUs (Intel Xeon).", "r²SCAN+rVV10 potentials and edges of a bulk crystal in our DFT code, 2 runs (2 atoms): 3 to 6 s each on 16 vCPUs (AMD EPYC, Intel Xeon).", "HSE06 band edges of a bulk crystal in our DFT code, 2 runs (2 atoms): 7 to 8 s each on 16 vCPUs (Intel Xeon).", "r²SCAN+rVV10 relaxation of a slab in our DFT code, 3 runs (40 to 124 atoms): 17 to 92 s each on 16 vCPUs (AMD EPYC).", "r²SCAN+rVV10 single point of a slab in our DFT code, 3 runs (40 to 124 atoms): 14 to 74 s each on 16 vCPUs (AMD EPYC)."]}